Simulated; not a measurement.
{"formula": "ZrV2Mn3", "space_group": "P4/mmm", "property": "magnetic ground state among collinear orders", "method": {"name": "r²SCAN", "program": "dft", "known_error": "On metals of V to Ni other than oxides and halides in our tests, it told rightly whether a magnet has a net moment or is an antiferromagnet in 82 of 96, made strong magnets' net moments 14% too large on average, and gave moments to 13 of 22 that have no magnetic order. Its competing phases and elements may have used any of our builds. Put on one zero, their energies agreed within 0.13 meV per atom in nine of ten, but about one magnetic run in fifty ended in another state."}, "notes": ["The moments are spins alone, and a site's is that within a sphere whose radius is about 0.4 of its atom's shortest bond.", "A label such as Mn1 counts that element's sites, in the structure's order.", "The polarisation is averaged over about 0.1 eV.", "Moments that are too large can reverse the polarisation's sign, as they do in iron.", "In our tests r²SCAN made most magnetic metals' net moments too large, a few by over half. A weak moment can be several times too large, and even a large one may not be real.", "r²SCAN's large moments on V or Mn made several metals' volumes over 5% too large in our tests."], "caution": "Some of these results are doubtful; see the notes after them.", "values": {"magnetic_order": "ferrimagnetic", "kind_of_order_is_decided_in_this_method": true, "net_moment_μB_per_formula_unit": 3.49, "magnetisation_T": 0.44, "site_moments_μB": {"Zr": -0.68, "V": -2.09, "Mn1": 3.06, "Mn2": 3.23}, "spin_polarisation_at_fermi_level_percent": 6, "list_of_orders": [{"order": "the ground state's order (spins opposed in all of the Mn2–V pairs at 2.56 Å, none of the Mn1–Mn1 pairs at 3.05 Å, none of the Mn2–Mn2 pairs at 3.05 Å and none at 4.10 Å)", "energy_meV_per_magnetic_atom": 0}, {"order": "spins opposed in all of the Mn2–V pairs at 2.56 Å, none of the Mn1–Mn1 pairs at 3.05 Å, none of the Mn2–Mn2 pairs at 3.05 Å and all at 4.10 Å", "energy_meV_per_magnetic_atom": 37}, {"order": "spins opposed in half of the Mn2–V pairs at 2.56 Å, none of the Mn1–Mn1 pairs at 3.05 Å, none of the Mn2–Mn2 pairs at 3.05 Å and all at 4.10 Å (0.2 to 2.1 μB on V)", "energy_meV_per_magnetic_atom": 206}]}, "structure": {"cell": {"a": 3.048, "c": 9.905}, "sites": [["Zr", "1a", 0, 0, 0], ["V", "2g", 0, 0, 0.3465], ["Mn", "1d", 0.5, 0.5, 0.5], ["Mn", "2h", 0.5, 0.5, 0.2069]], "relaxed_in": "r²SCAN", "starting_structure": "a guess, made by putting other elements into a known structure and scaling its cell"}, "ground_state": {"method": "r²SCAN", "program": "dft", "energy_above_hull_meV_per_atom": 27}, "notes_on_the_results": {"notes": ["By their coarse meshes of k-points, the list's energies can be several meV off.", "Spins are opposed in all of the Mn2–V pairs at 2.56 Å and in all of the Mn1–V pairs at 2.64 Å.", "This is the lowest state found from 33 collinear starts. The list's distances and energies, per V or Mn atom, are from rougher runs with fewer k-points, on the structure relaxed from parallel spins. Some spins of a parallel start turned over by themselves, so there is no relaxed parallel state to compare with. The list leaves out further states, from +260 up."]}}